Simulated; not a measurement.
{"formula": "Y4Rh3Au", "space_group": "P4/mmm", "property": "orbital make-up of the electronic states", "method": {"name": "r²SCAN, with Löwdin's projections of the states", "program": "our DFT code", "known_error": "In our tests on 61 crystals, our DFT code and VASP agreed within 0.05 eV on a centre and 1 point on a share nine times in ten, but another choice of orbitals often changes a share by 10 to 60% of itself, and typically moves a centre by 0.1 eV, or by 0.3 for an early metal's d and 0.7 for a metal's p."}, "notes": ["Our DFT code projects the states on free atoms' orbitals, made orthogonal by Löwdin's method, and our own script averages over energy, so counts and shares are approximate.", "A shell's centre is the mean energy of the middle 80% of its filled states, over all its element's atoms, and its marks are the means around their 10% and 90% points. Its count includes its share of the bonds, so a formally empty shell has one too.", "Energies are from the Fermi level, and states are counted down to −12 eV, or −17 for Y 4d. A shell may have gaps between its marks, so its centre is a mean and needn't be a level. Weight in a distant band can pull a mark far out, and the centre too.", "Densities of states are of both spins, and are converged to about 5%, except beside narrow peaks and in dips. Those at the Fermi level are averaged over about 0.1 eV, so beside a steep edge they take in its tail.", "The rest of the states lies in shells that aren't named, such as most elements' outer s, or in no orbital, as between the atoms. Most metals' empty p shells aren't projected on, so their neighbours' counts and shares take in part of that weight.", "The d shell of Y is wide enough to take in part of the neighbours' states, so its weight in the filled states and at the Fermi level can be too high.", "These states are calculated without spin–orbit coupling, which would split Au 5d."], "values": {"filled_shells": {"Y 4d": {"electrons_per_atom": 2.0, "centre_eV": -2.51, "lower_mark_eV": -4.5, "upper_mark_eV": -0.5}, "Rh 4d": {"electrons_per_atom": 8.4, "centre_eV": -2.5, "lower_mark_eV": -3.5, "upper_mark_eV": -1.5}, "Au 5d": {"electrons_per_atom": 9.6, "centre_eV": -5.0, "lower_mark_eV": -5.5, "upper_mark_eV": -3.9}}, "states_at_the_fermi_level_per_eV_per_atom": 0.51, "mean_states_per_eV_per_atom_in_ranges_from_the_fermi_level": {"−1.5 to 0 eV": 0.47, "−0.3 to 0 eV": 0.49, "0 to 0.3 eV": 0.54, "0 to 1.5 eV": 0.7}, "shares_at_the_fermi_level_percent": {"Y 4d": 44, "Rh 4d": 29, "Au 5d": 2, "the rest": 24}, "states_at_the_fermi_level_per_eV_per_atom_of_its_element": {"Y 4d": 0.45, "Rh 4d": 0.4, "Au 5d": 0.093}}, "structure": {"cell": {"a": 3.426, "c": 14.138}, "sites": [["Y", "2g", 0, 0, 0.1212], ["Y", "2g", 0, 0, 0.3628], ["Rh", "1c", 0.5, 0.5, 0], ["Rh", "2h", 0.5, 0.5, 0.244], ["Au", "1d", 0.5, 0.5, 0.5]], "relaxed_in": "r²SCAN", "starting_structure": "a guess, made by putting other elements into another crystal's structure, and relaxing or resizing it with learned potentials"}, "ground_state": {"method": "r²SCAN", "program": "our DFT code", "energy_above_hull_meV_per_atom": 13, "magnetic_order": "none"}, "notes_on_the_results": {"notes": ["Within 1.5 eV of the Fermi level the density of states, per eV and atom and averaged over about 0.1 eV, is highest (0.94) at +1.25 eV. Within 1.5 eV of the Fermi level it is lowest (0.37) at −0.55 eV."]}, "run_times": {"this_property": ["Our DFT code, r²SCAN single point with density of states (8 atoms, 300 k-points, 1,805-point k-mesh for the density of states): 14 s on 16 vCPUs (AMD EPYC)."]}}